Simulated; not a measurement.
{"formula": "YAu4Al8Si", "space_group": "I4/mmm", "property": "plasma frequency and Fermi velocity", "method": {"name": "r²SCAN", "program": "The DFT code and BoltzTraP2 26.3.1", "known_error": "In our tests on 28 metals, its plasma frequencies missed the measured ones by 13% in the median and were mostly too high, most of all in the magnets Fe and FeSn, at 1.7 and 2.6 times the measured."}, "notes": ["BoltzTraP2 interpolated the bands from 5808 irreducible k-points. The sums over the Fermi surface are at 300 K, without spin–orbit coupling. The plasma frequency is Drude's, unscreened. All electrons are taken to have one mean free path λ, which isn't calculated. Correlations that make electrons heavier are left out."], "structure": {"cell": {"a": 5.97, "c": 28.731}, "sites": [["Y", "4d", 0, 0.5, 0.25], ["Au", "2a", 0, 0, 0], ["Au", "2b", 0, 0, 0.5], ["Au", "4e", 0, 0, 0.2079], ["Au", "8g", 0, 0.5, 0.1051], ["Al", "16m", 0.2499, 0.2499, 0.3433], ["Al", "16m", 0.2499, 0.2499, 0.4475], ["Si", "4e", 0, 0, 0.292]], "relaxed_in": "r²SCAN", "starting_structure": "a guess, made by putting other elements into another crystal's structure, and relaxing or resizing it with learned potentials"}, "values": {"plasma_frequency_eV": 4.34, "rms_fermi_velocity_1e5_m_per_s": 7.55, "resistivity_times_mean_free_path_1e-16_ohm_m2": 21.1, "lowest_plasma_frequency_eV": 3.55, "highest_plasma_frequency_eV": 4.68, "resistivity_times_mean_free_path_along_best_axis_1e-16_ohm_m2": 18.4, "resistivity_times_mean_free_path_along_worst_axis_1e-16_ohm_m2": 30.3}, "ground_state": {"method": "r²SCAN", "program": "dft", "energy_above_hull_meV_per_atom": 0, "magnetic_order": "none"}, "notes_on_the_results": {"notes": ["The plasma frequency is 4.68 eV in the ab plane and 3.55 along c, with a root mean square of 4.34. On their own k-mesh, these sums have 0.23 states per eV and atom at the Fermi level.", "The resistivity times λ is 18.4 × 10⁻¹⁶ Ω m² in the ab plane and 30.3 along c, with a harmonic mean of 21.1."]}, "run_times": {"this_property": ["r²SCAN single point with band energies, 20 runs (28 atoms, 100 k-points): from 14 s (bands at 22 k-points) to 2.5 min (bands at 968 k-points) on 16 vCPUs (AMD EPYC), summing to 26 min.", "BoltzTraP2, band interpolation and Boltzmann transport, 6 runs (28 atoms, 11 bands): from 5 s (22 irreducible k-points) to 33 s (2,044 irreducible k-points) on 4 vCPUs (AMD EPYC), summing to 66 s.", "BoltzTraP2, band interpolation and Boltzmann transport (28 atoms, 11 bands, 5,808 irreducible k-points): 2.8 min on 32 vCPUs (AMD EPYC).", "Together these used 8.5 vCPU-hours."]}}